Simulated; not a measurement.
{"formula": "BaSrTi2O6", "space_group": "Fm-3m", "property": "relaxed structure and ground state", "method": {"name": "r²SCAN", "program": "VASP 6.6.1", "in_general": "The crystal is relaxed with density functional theory in VASP, a plane-wave PAW code, using r²SCAN, a meta-GGA functional, with spin. DFT starts from a learned potential's guess (PET-MAD or PET-OMat) where that lies near the starting structure, and from the starting structure too where the guess goes far. A few collinear magnetic orders are tried wherever a moment survives, and the relaxation keeps the starting symmetry unless such an order lowers it. All this is at 0 K, for perfectly ordered crystals, without zero-point energy, spin–orbit coupling, a Hubbard U or long-range dispersion forces. VASP gives the energies, forces and stresses, and our own optimiser moves the atoms and the cell, with the stress corrected for the finite cutoff.", "caveats": ["The real crystal has Ba and Sr at random. This is an ordered cubic model of it, in which they alternate."]}, "structure": {"cell": {"a": 7.905}, "sites": [["Ba", "4a", 0, 0, 0], ["Sr", "4b", 0.5, 0.5, 0.5], ["Ti", "8c", 0.25, 0.25, 0.25], ["O", "24d", 0, 0.25, 0.25]], "relaxed_in": "r²SCAN", "starting_structure": "a guess, made by putting Sr on some of the Ba sites of a supercell of BaTiO3", "before_relaxation": {"space_group": "Fm-3m", "cell": {"a": 7.899}, "sites": [["Ba", "4a", 0, 0, 0], ["Sr", "4b", 0.5, 0.5, 0.5], ["Ti", "8c", 0.25, 0.25, 0.25], ["O", "24d", 0, 0.25, 0.25]]}}, "values": {"volume_Å3_per_atom": 12.35, "density_g_per_cm3": 5.6, "formation_energy_eV_per_atom": -3.431, "cohesive_energy_eV_per_atom": 6.43, "band_gap_eV": 2.2, "least_direct_gap_eV": 2.2, "magnetic_order": "none"}, "notes_on_the_results": {"notes": ["Relaxed BaSrTi₂O₆: space group Fm-3m, 10 atoms in the primitive cell, 12.35 Å³ per atom, 5.60 g/cm³", "Neighbours: Ba has 12 O at 2.79 Å [BaO₁₂ cuboctahedron]. Sr has 12 O at 2.79 Å [SrO₁₂ cuboctahedron]. Ti has 6 O at 1.98 Å [TiO₆ octahedron]. O has 2 Ti at 1.98 Å (180° apart), 2 Ba at 2.79 Å and 2 Sr at 2.79 Å. The shortest Ba–Ti distance is 3.42 Å, Sr–Ti 3.42 Å, Ba–Sr 3.95 Å and Ti–Ti 3.95 Å.", "Formation energy: −3.431 eV per atom, from bcc Ba (space group Im-3m), fcc Sr (space group Fm-3m, ferromagnetic in r²SCAN, unlike the real metal; the moments lower it by about 8 meV per atom), ω-Ti (space group P6/mmm, lower in r²SCAN than its usual form) and O₂ molecules.", "Magnetism: no moments survive from a start with parallel spins.", "Band gap (r²SCAN): 2.20 eV, direct, at Γ."]}, "run_times": {"this_calculation": ["The learned potential PET-MAD, first guess at the structure, which DFT may not use (10 atoms): 14 s on 4 vCPUs (AMD EPYC).", "VASP, r²SCAN single point, 2 runs (10 atoms): 2.0 min (4×4×4 k-mesh, spin-polarised, light settings) and 2.0 min (6×6×6 k-mesh) on 4 vCPUs (AMD EPYC).", "The learned potential PET-OMat, finite-difference Hessian to precondition DFT's relaxation (10 atoms): 14 s on 4 vCPUs (AMD EPYC).", "VASP, r²SCAN relaxation (10 atoms, 4×4×4 k-mesh, 1 step): 51 s on 4 vCPUs (AMD EPYC).", "VASP, r²SCAN single point with band energies (10 atoms, 4×4×4 k-mesh, bands at 34 k-points): 2.9 min on 4 vCPUs (AMD EPYC).", "Together these used 33 vCPU-minutes."]}}